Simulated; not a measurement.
{"series": "Local modes of C_O–C_O(+1) across hosts", "what_changes": "the host", "about": "These values are gathered from the members' own records, and the series may have further members that aren't given here. A pair of members is compared in the methods that have both. The methods disagree on it if two put it in opposite orders, each by more than any stated margin, and it's otherwise too close to tell if one is within that margin. Signs are counted likewise. A percentage is null where the mean size is within the margin. Agreement between methods doesn't show that they're right.", "quantities": [{"quantity": "the harmonic wavenumber of the highest local vibrational mode of the defect's light atoms and their neighbours, in cm⁻¹", "methods_and_checks": ["Plane-wave PAW DFT in VASP, by finite displacements, in cells of 64 to 224 sites. Each method relaxes the defect itself, on one fixed lattice. A mode counts as local only outside the host's phonon bands, so a defect with none may still vibrate faster than one whose mode lies in a gap between them. Another method's value is for the mode that is highest in r²SCAN, though it may not be that method's own highest. It's r²SCAN's value times their ratio, which may be from a smaller cell or fewer k-points. A small v is a vacancy. For modes of heavier atoms, r²SCAN passed a check against 45 measured lines in semiconductors, with none in an oxide. It found no mode for one. Its harmonic values of the rest were 2.0% off on average and 9% at worst, and its changes between defects in one host were 8% off, with the right sign in 269 of the 270 that were over 3%. HSE06 was about 2% off, and PBEsol and RPBE 3 to 4% too low."], "members": [{"member": "monoclinic HfO₂", "note": "In r²SCAN it lies 99% above the host's phonon bands. The light atom with the largest share is C (51%), which is nearest to C at 1.30 Å and Hf at 2.29 Å.", "r²SCAN": 1634.0, "HSE06": 1675.0, "PBEsol": 1606.0, "RPBE": 1605.0}, {"member": "monoclinic ZrO₂", "note": "In r²SCAN it lies 105% above the host's phonon bands. The light atom with the largest share is C (51%), which is nearest to C at 1.29 Å and Zr at 2.33 Å.", "r²SCAN": 1651.0, "HSE06": 1689.0, "PBEsol": 1621.0, "RPBE": 1617.0}, {"member": "polar orthorhombic HfO₂", "note": "In r²SCAN it lies 101% above the host's phonon bands. The light atom with the largest share is C (50%), which is nearest to C at 1.31 Å and Hf at 2.23 Å.", "r²SCAN": 1582.0, "HSE06": 1627.0, "PBEsol": 1552.0, "RPBE": 1547.0}, {"member": "α-Al₂O₃", "note": "In r²SCAN it lies 74% above the host's phonon bands. The light atom with the largest share is C (51%), which is nearest to C at 1.33 Å and Al at 2.02 Å.", "r²SCAN": 1529.0, "HSE06": 1584.0, "PBEsol": 1510.0, "RPBE": 1498.0}, {"member": "β-Ga₂O₃", "note": "In r²SCAN it lies 103% above the host's phonon bands. The light atom with the largest share is C (50%), which is nearest to C at 1.30 Å and Ga at 1.97 Å.", "r²SCAN": 1641.0, "HSE06": 1695.0, "PBEsol": 1612.0, "RPBE": 1609.0}], "agreement": {"margin": 10.0, "all methods": {"on_each_member's_sign": {"agree": 5, "disagree": 0}, "on_each_pair's_order": {"agree": 8, "disagree": 0, "too_close_to_tell": 2}}, "HSE06 against r²SCAN": {"on_each_member's_sign": {"agree": 5, "disagree": 0}, "on_each_pair's_order": {"agree": 8, "disagree": 0, "too_close_to_tell": 2}, "mean_difference": 46.6, "mean_absolute_difference_as_percent_of_the_mean_size": 2.9, "mean_absolute_difference_in_changes_between_members_as_percent_of_their_mean_size": 15.5}, "PBEsol against r²SCAN": {"on_each_member's_sign": {"agree": 5, "disagree": 0}, "on_each_pair's_order": {"agree": 8, "disagree": 0, "too_close_to_tell": 2}, "mean_difference": -27.2, "mean_absolute_difference_as_percent_of_the_mean_size": 1.7, "mean_absolute_difference_in_changes_between_members_as_percent_of_their_mean_size": 7.9}, "RPBE against r²SCAN": {"on_each_member's_sign": {"agree": 5, "disagree": 0}, "on_each_pair's_order": {"agree": 8, "disagree": 0, "too_close_to_tell": 2}, "mean_difference": -32.2, "mean_absolute_difference_as_percent_of_the_mean_size": 2.0, "mean_absolute_difference_in_changes_between_members_as_percent_of_their_mean_size": 5.0}}}]}